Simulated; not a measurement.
{"property": "how strain changes a point defect's energies", "host": "4H-SiC", "formula": "SiC", "defect": "B on a site of C paired with Be on a site of Si", "symbol": "B_C–Be_Si", "method": "Plane-wave PAW DFT, in a supercell of 400 sites with one k-point at Γ, Gaussian smearing of 0.01 eV and no symmetry, at 0 K and without vibrations, dispersion or spin–orbit coupling. Each charge starts from its own lowest site, structure and spin, which a search of many sites, rebonded shapes and random moves had found in r²SCAN and HSE06, without strain and with an older build. HSE06 relaxed the atoms to 0.005 eV/Å without strain, and to 0.01 at each strain of the series. DD-r²SCAN and r²SCAN each moved the atoms again, without strain. Each method has its own lattice and elastic constants, and its cutoff's middle is 390 eV in HSE06, 450 eV in DD-r²SCAN and 450 eV in r²SCAN. DD-r²SCAN is a dielectric-dependent global hybrid on r²SCAN, whose 15.1% of exact exchange is the inverse of r²SCAN's optical permittivity. G₀W₀ gives only the slope of the host's gap, on r²SCAN's orbitals and lattice and among 6×6×2 k-points. Each relaxed cell was searched for lower electronic states, with an open shell's net spin held. A strained one starts from the unstrained structure and magnetic order, so another form may come lower under strain. Dipoles come from the stress less the perfect supercell's, averaged over the defect's own symmetry. Charged formation energies have Kumagai and Oba's correction, with r²SCAN's static permittivity and its slope in the strain. Their dipoles take the band edge's own slope, in place of the program's estimated offset.", "known_error": "Against measurements, and as a share of their mean size, HSE06 missed the volumes of 12 dopants in Si, Ge, GaAs and diamond by 20% on average, the pressure shifts of 16 levels in Si, Ge, GaAs and InP by 19%, and the traceless dipoles of 6 defects in Si and diamond by 26%, with every clear sign right. Most of those levels' shifts are largely the band's own. No other host was checked, and so no oxide or nitride.", "definitions": "Strain and stress are positive in tension. The conventional cell's a lies along x and its b in the plane of x and y, and tensors are listed as xx, yy, zz, yz, xz and xy. The elastic dipole is minus the formation energy's slope in the strain, with the atoms' chemical potentials fixed. The relaxation volume is that energy's slope in the pressure, where 1 Å³ is 6.24 meV/GPa. It's the crystal's change of volume at a fixed number of sites. An atom's listed neighbours are only its nearest, and may leave out bonds that are over about a tenth longer. A charged defect's values depend on where its electrons go, and have the Fermi level tied to the valence band's top unless they name the conduction band. Where a strain splits either edge, dipoles and slopes take its mean, while the series takes the highest valence state and the lowest conduction one. Under biaxial strain the crystal is a film on the named plane with a free face, and under uniaxial stress a bar along the named direction with free sides, both by linear elasticity. Slopes are for the printed orientation under each equivalent plane or direction. The series takes at each sign the one that lowers the energy most, as if the defect could turn. Each charge is oriented and turned by itself, so the difference of two charges' printed slopes needn't be a level's. The values hold only for the printed form and its copies under the host's symmetry. Any form on an unlike site or along an unlike bond (basal instead of along c, or the reverse) wasn't strained, though it can lie close in energy and have slopes of the other sign.", "notes": ["At the charge -3: In the search this pair lay above its separated parts at every Fermi level, so it isn't bound, and would last only while they can't move.", "By the search it can also take the charge +2 and +3, at which it wasn't strained."], "host_crystal": {"space_group": "P6_3mc", "a_b_c_Å": {"HSE06": [3.073, 3.073, 10.056], "DD-r²SCAN": [3.069, 3.069, 10.048], "r²SCAN": [3.078, 3.078, 10.077]}, "volume_per_atom_Å3": {"HSE06": 10.28, "DD-r²SCAN": 10.25, "r²SCAN": 10.33}, "bulk_modulus_GPa": {"HSE06": 233, "DD-r²SCAN": 235, "r²SCAN": 227}, "elastic_constants_in_HSE06_GPa": {"C11": 528, "C12": 115, "C13": 58, "C33": 577, "C44": 171, "C66": 207}, "band_gap_eV": {"HSE06": 3.15, "DD-r²SCAN": 3.51, "r²SCAN": 2.61}, "gap_under_pressure_meV_per_GPa": {"HSE06": 2.4, "DD-r²SCAN": 3.0, "r²SCAN": 2.2, "G₀W₀": 4.4}, "dipole_to_add_per_unit_charge_for_the_conduction_band_in_HSE06_eV": [-2.6, -2.6, 6.7, 0.0, 0.0, 0.0]}, "states": [{"charge": -1, "net_spin_μB": 0, "structure_in_HSE06": {"point_group_within_0.1_Å": "m", "in_words": "One Be has 3 C at 1.79 Å, and lies 0.39 Å from a site of Si, which in the perfect crystal has 4 neighbours at a mean 1.89 Å. One B has 3 Si at 1.92 Å, and lies 0.21 Å from a site of C, which in the perfect crystal has 4 neighbours at a mean 1.88 Å.", "nearest_atoms_Å": ["Be 0.00 1.17 0.42", "B 0.00 -1.17 -0.42", "C 1.54 1.67 -0.35", "C -1.54 1.67 -0.35", "C 0.00 0.80 2.17", "Si 1.63 -1.86 0.34", "Si -1.63 -1.86 0.34", "Si 0.00 -0.93 -2.32"]}, "Bader_charges_and_volumes_in_HSE06": "Be +1.65 e and 2.0 Å³; B -2.01 e and 16.8 Å³; the perfect host's C -2.87 e and 16.3 Å³; the perfect host's Si +2.87 e and 4.3 Å³", "elastic_dipole_eV": {"HSE06": [7.2, -0.3, 11.2, -2.0, 0.0, 0.0], "DD-r²SCAN": [7.5, 0.1, 11.6, -2.0, 0.0, 0.0], "r²SCAN": [7.1, -0.8, 11.2, -2.0, 0.0, 0.0]}, "relaxation_volume_Å3": {"HSE06": 4.2, "DD-r²SCAN": 4.4, "r²SCAN": 4.1}, "relaxation_volume_with_the_Fermi_level_at_the_conduction_band_Å3": {"HSE06": 3.8, "DD-r²SCAN": 3.9, "r²SCAN": 3.8}, "slopes_of_the_formation_energy": {"meV_per_%_of_biaxial_strain": {"(0 0 1)": {"HSE06": -47, "DD-r²SCAN": -56, "r²SCAN": -43}}, "meV_per_%_of_strain_under_uniaxial_stress": {"[1 0 0]": {"HSE06": -64, "DD-r²SCAN": -67, "r²SCAN": -65}, "[1 1 0], [0 1 0]": {"HSE06": 4, "DD-r²SCAN": 0, "r²SCAN": 6}}}}, {"charge": -2, "net_spin_μB": 1, "structure_in_HSE06": {"point_group_within_0.04_Å": "m", "in_words": "One Be has 3 C at 1.84 to 1.85 Å and 1 B at 2.12 Å, and lies 0.21 Å from a site of Si, which in the perfect crystal has 4 neighbours at a mean 1.89 Å. One B has 3 Si at 1.90 to 1.91 Å and 1 Be at 2.12 Å, and lies on a site of C, which in the perfect crystal has 4 neighbours at a mean 1.88 Å. The largest moments, in μB, are 0.38 on B and 0.12 on Be.", "nearest_atoms_Å": ["Be 0.00 1.00 0.35", "B 0.00 -1.00 -0.35", "C 1.55 1.70 -0.35", "C -1.55 1.70 -0.35", "C 0.00 0.81 2.19", "Si 1.57 -1.85 0.31", "Si -1.57 -1.85 0.31", "Si 0.00 -0.94 -2.26"]}, "Bader_charges_and_volumes_in_HSE06": "Be +1.63 e and 2.0 Å³; B -2.42 e and 17.4 Å³", "elastic_dipole_eV": {"HSE06": [4.9, 0.2, 12.8, -1.5, 0.0, 0.0], "DD-r²SCAN": [5.3, 0.5, 13.3, -1.5, 0.0, 0.0], "r²SCAN": [4.7, -0.2, 12.8, -1.5, 0.0, 0.0]}, "relaxation_volume_Å3": {"HSE06": 4.1, "DD-r²SCAN": 4.4, "r²SCAN": 4.1}, "relaxation_volume_with_the_Fermi_level_at_the_conduction_band_Å3": {"HSE06": 3.4, "DD-r²SCAN": 3.4, "r²SCAN": 3.4}, "slopes_of_the_formation_energy": {"meV_per_%_of_biaxial_strain": {"(0 0 1)": {"HSE06": -25, "DD-r²SCAN": -33, "r²SCAN": -22}}, "meV_per_%_of_strain_under_uniaxial_stress": {"[1 0 0]": {"HSE06": -39, "DD-r²SCAN": -42, "r²SCAN": -38}, "[1 1 0], [0 1 0]": {"HSE06": 4, "DD-r²SCAN": 1, "r²SCAN": 6}}}}, {"charge": -3, "net_spin_μB": 0, "structure_in_HSE06": {"point_group_within_0.1_Å": "m", "in_words": "One Be has 3 C at 1.90 to 1.91 Å and 1 B at 1.90 Å, and lies on a site of Si, which in the perfect crystal has 4 neighbours at a mean 1.89 Å. One B has 3 Si at 1.87 to 1.88 Å and 1 Be at 1.90 Å, and lies on a site of C, which in the perfect crystal has 4 neighbours at a mean 1.88 Å.", "nearest_atoms_Å": ["Be 0.00 0.90 0.31", "B 0.00 -0.90 -0.31", "Si 1.52 -1.82 0.28", "Si -1.52 -1.82 0.28", "Si 0.00 -0.93 -2.18", "C 1.57 1.75 -0.34", "C -1.57 1.75 -0.34", "C 0.00 0.85 2.22"]}, "Bader_charges_and_volumes_in_HSE06": "Be +1.62 e and 2.0 Å³; B -2.84 e and 17.9 Å³", "elastic_dipole_eV": {"HSE06": [3.3, 3.0, 14.7, -0.1, 0.0, 0.0], "DD-r²SCAN": [3.7, 3.4, 15.4, -0.1, 0.0, 0.0], "r²SCAN": [2.9, 2.6, 14.7, -0.2, 0.0, 0.0]}, "relaxation_volume_Å3": {"HSE06": 4.8, "DD-r²SCAN": 5.1, "r²SCAN": 4.8}, "relaxation_volume_with_the_Fermi_level_at_the_conduction_band_Å3": {"HSE06": 3.7, "DD-r²SCAN": 3.7, "r²SCAN": 3.7}, "slopes_of_the_formation_energy": {"meV_per_%_of_biaxial_strain": {"(0 0 1)": {"HSE06": -33, "DD-r²SCAN": -42, "r²SCAN": -29}}, "meV_per_%_of_strain_under_uniaxial_stress": {"[1 0 0]": {"HSE06": -15, "DD-r²SCAN": -19, "r²SCAN": -13}, "[1 1 0], [0 1 0]": {"HSE06": -13, "DD-r²SCAN": -16, "r²SCAN": -11}}}}], "levels": [{"transition": "(-1/-2)", "above_the_valence_band_eV": {"HSE06": 2.12, "DD-r²SCAN": 2.17, "r²SCAN": 1.67}, "growth_of_its_distance_from_the_valence_band_meV_per_GPa": {"HSE06": 0, "DD-r²SCAN": 0, "r²SCAN": 0}, "growth_of_its_distance_from_the_conduction_band_meV_per_GPa": {"HSE06": 3, "DD-r²SCAN": 3, "r²SCAN": 2}}, {"transition": "(-2/-3)", "notes": ["In r²SCAN it lies outside the gap."], "above_the_valence_band_eV": {"HSE06": 3.06, "DD-r²SCAN": 3.28, "r²SCAN": 2.69}, "growth_of_its_distance_from_the_valence_band_meV_per_GPa": {"HSE06": 4, "DD-r²SCAN": 5, "r²SCAN": 4}, "growth_of_its_distance_from_the_conduction_band_meV_per_GPa": {"HSE06": -2, "DD-r²SCAN": -2, "r²SCAN": -2}}], "agreement_of_the_methods": "Each of the defect's volumes and slopes has 3 methods. Of the 14 that aren't close to zero, they agree on every sign, and their range is a median 7% of the largest size. They agree on the order of the charges' volumes.", "series_in_HSE06": {"hydrostatic_pressure": {"volume_change_%": [-1.5, 0.0, 1.5], "pressure_GPa": [3.6, 0.0, -3.38], "band_gap_eV": [3.154, 3.146, 3.137], "charge_-1": {"change_in_formation_energy_meV": [88, 0, -93], "mean_distance_from_Be_to_its_3_nearest_C_Å": [1.781, 1.792, 1.804], "mean_distance_from_B_to_its_3_nearest_Si_Å": [1.914, 1.921, 1.929]}, "charge_-2": {"change_in_formation_energy_meV": [87, 0, -92], "mean_distance_from_Be_to_its_3_nearest_C_Å": [1.83, 1.843, 1.856], "mean_distance_from_B_to_its_3_nearest_Si_Å": [1.896, 1.904, 1.912]}, "charge_-3": {"change_in_formation_energy_meV": [102, 0, -107], "mean_distance_from_Be_to_its_3_nearest_C_Å": [1.886, 1.901, 1.916], "mean_distance_from_B_to_its_3_nearest_Si_Å": [1.864, 1.873, 1.881]}, "(-1/-2)_above_the_valence_band_eV": [2.122, 2.123, 2.125], "(-2/-3)_above_the_valence_band_eV": [3.074, 3.059, 3.044]}, "biaxial_strain_on_(0 0 1)": {"strain_%": [-2.0, -1.0, 0.0, 1.0, 2.0], "stress_GPa": [-13.71, -6.58, 0.0, 6.06, 11.62], "volume_change_per_unit_strain": 1.8, "band_gap_eV": [2.986, 3.073, 3.146, 3.145, 3.042], "rise_of_the_valence_top_beyond_its_mean_slope_meV": [14, 3, 0, 62, 158], "charge_-1": {"change_in_formation_energy_meV": [17, 28, 0, -122, -302], "mean_distance_from_Be_to_its_3_nearest_C_Å": [1.769, 1.781, 1.792, 1.804, 1.815], "mean_distance_from_B_to_its_3_nearest_Si_Å": [1.907, 1.914, 1.921, 1.928, 1.936]}, "charge_-2": {"change_in_formation_energy_meV": [-18, 8, 0, -158, -401], "mean_distance_from_Be_to_its_3_nearest_C_Å": [1.818, 1.83, 1.843, 1.856, 1.868], "mean_distance_from_B_to_its_3_nearest_Si_Å": [1.887, 1.896, 1.904, 1.912, 1.921]}, "charge_-3": {"change_in_formation_energy_meV": [-6, 15, 0, -226, -568], "mean_distance_from_Be_to_its_3_nearest_C_Å": [1.87, 1.886, 1.901, 1.917, 1.933], "mean_distance_from_B_to_its_3_nearest_Si_Å": [1.854, 1.863, 1.873, 1.882, 1.892]}, "(-1/-2)_above_the_valence_band_eV": [2.088, 2.104, 2.123, 2.087, 2.025], "(-2/-3)_above_the_valence_band_eV": [3.071, 3.066, 3.059, 2.991, 2.891], "notes": ["At -2%, (-2/-3) lies in the conduction band, so the charge -3 isn't stable in the gap there, though the supercell holds it."]}, "uniaxial_stress_along_[1 0 0]_unless_another_is_named": {"strain_%": [-1.0, 0.0, 1.0], "stress_GPa": [-5.12, 0.0, 4.87], "volume_change_per_unit_strain": 0.71, "band_gap_eV": [3.04, 3.146, 3.068], "rise_of_the_valence_top_beyond_its_mean_slope_meV": [55, 0, 50], "charge_-1": {"direction": ["[1 1 0]", null, "[1 0 0]"], "change_in_formation_energy_meV": [-73, 0, -114], "mean_distance_from_Be_to_its_3_nearest_C_Å": [1.79, 1.792, 1.8], "mean_distance_from_B_to_its_3_nearest_Si_Å": [1.92, 1.921, 1.927]}, "charge_-2": {"direction": ["[1 1 0]", null, "[1 0 0]"], "change_in_formation_energy_meV": [-121, 0, -139], "mean_distance_from_Be_to_its_3_nearest_C_Å": [1.84, 1.843, 1.852], "mean_distance_from_B_to_its_3_nearest_Si_Å": [1.902, 1.904, 1.91]}, "charge_-3": {"direction": ["[1 1 0]", null, "[1 0 0]"], "change_in_formation_energy_meV": [-155, 0, -166], "mean_distance_from_Be_to_its_3_nearest_C_Å": [1.897, 1.901, 1.911], "mean_distance_from_B_to_its_3_nearest_Si_Å": [1.87, 1.873, 1.878]}, "(-1/-2)_above_the_valence_band_eV": [2.075, 2.123, 2.097], "(-2/-3)_above_the_valence_band_eV": [3.026, 3.059, 3.032]}}, "run_times": ["HSE06 relaxation and search for lower states of the perfect supercell, in the DFT code (400 atoms): 36 s on one H200.", "HSE06 relaxation and search for lower states, in the DFT code, 3 runs (400 atoms): 36 to 39 s each on one H100.", "HSE06 relaxations and searches for lower states under strain of the perfect supercell, in the DFT code, 3 runs (400 atoms): 63 to 113 s each on one H200.", "HSE06 relaxations and searches for lower states under strain of the perfect supercell, in the DFT code (400 atoms): 61 s on one H100.", "HSE06 relaxations and searches for lower states under strain, in the DFT code, 3 runs (400 atoms): 195 to 297 s each on one H100.", "DD-r²SCAN relaxation and search for lower states of the perfect supercell, in the DFT code (400 atoms): 45 s on one H100.", "DD-r²SCAN relaxation and search for lower states, in the DFT code, 3 runs (400 atoms): 46 to 51 s each on one H100.", "r²SCAN relaxation and search for lower states of the perfect supercell, in the DFT code (400 atoms): 122 s on 16 vCPUs (AMD EPYC).", "r²SCAN relaxation and search for lower states, in the DFT code, 3 runs (400 atoms): 185 to 297 s each on 16 vCPUs (AMD EPYC 9755)."]}